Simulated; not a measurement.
{"formula": "Pd6GaAs", "space_group": "P4/mmm", "property": "Bader charges", "method": {"name": "r²SCAN, with Bader's analysis of the density", "program": "our DFT code", "known_error": "In our tests on over 100 crystals, our DFT code's and VASP's mean charges of an element differed by 0.01 e in the median, and by about 0.3 e at most, in perchlorates, where our DFT code's match a calculation with all the electrons."}, "notes": ["Sites are numbered by element in the order of the structure's list, and are given only where an element's atoms differ by 0.05 e or more.", "A Bader charge is not an oxidation state: in a salt it's usually smaller, and in an alloy it also counts how the atoms share the space.", "Our own script averages the atoms' charges, and gives any maximum of the density on a bond between two like atoms of a non-metal or metalloid to those atoms.", "Electrons between the atoms, as in an electride, count as an atom's unless the density has a maximum there."], "values": {"mean_charges_e": {"Pd": -0.15, "Ga": 0.68, "As": 0.21}, "charges_of_unlike_sites_e": {"Pd1": -0.22, "Pd2": -0.07, "Pd3": -0.15}, "mean_basin_volumes_Å3": {"Pd": 15.3, "Ga": 12.1, "As": 15.1}}, "structure": {"cell": {"a": 3.892, "c": 7.842}, "sites": [["Pd", "1a", 0, 0, 0], ["Pd", "1b", 0, 0, 0.5], ["Pd", "4i", 0, 0.5, 0.2487], ["Ga", "1c", 0.5, 0.5, 0], ["As", "1d", 0.5, 0.5, 0.5]], "relaxed_in": "r²SCAN", "starting_structure": "a guess, made by putting other elements into a known structure and scaling its cell"}, "ground_state": {"method": "r²SCAN", "program": "our DFT code", "energy_above_hull_meV_per_atom": 103, "magnetic_order": "none"}, "run_times": {"this_property": ["Our DFT code, r²SCAN single point with Bader charges (8 atoms, 810 k-points): 22 s on 4 vCPUs (AMD EPYC)."]}}